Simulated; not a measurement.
{"formula": "FrCrP2S7", "space_group": "C2", "property": "orbital make-up of the electronic states", "method": {"name": "r²SCAN+rVV10, with Löwdin's projections of the states", "program": "our DFT code", "known_error": "In our tests on 61 crystals, our DFT code and VASP agreed within 0.05 eV on a centre and 1 point on a share nine times in ten, but another choice of orbitals often changes a share by 10 to 60% of itself, and typically moves a centre by 0.1 eV, or by 0.3 for an early metal's d and 0.7 for a metal's p."}, "notes": ["Our DFT code projects the states on free atoms' orbitals, made orthogonal by Löwdin's method, and our own script averages over energy, so counts and shares are approximate.", "A shell's centre is the mean energy of the middle 80% of its filled states, over all its element's atoms, and its marks are the means around their 10% and 90% points. Its count includes its share of the bonds, so a formally empty shell has one too.", "Energies are from the valence-band top, and states are counted down to −17 eV. A shell may have gaps between its marks, so its centre is a mean and needn't be a level. Weight in a distant band can pull a mark far out, and the centre too.", "The shares of the highest filled and the lowest empty state are means over any states that are degenerate with them. Those within 0.3 eV can differ, since a flatter band nearby can outweigh that state.", "The rest of the states lies in shells that aren't named, such as most elements' outer s, or in no orbital, as between the atoms. Most metals' empty p shells aren't projected on, so their neighbours' counts and shares take in part of that weight.", "The values leave out spin–orbit coupling.", "The remaining notes are on the crystal's structure and ground state.", "Nearly all the compounds of Fr from which the hull is built are copies of like elements' compounds, so a missing competing phase is likelier than usual.", "Without a U, the gap in r²SCAN+rVV10 of a compound with moments on an open d shell can be several times too narrow.", "r²SCAN+rVV10 can choose the wrong magnetic order, or give one to a crystal that really has none."], "structure": {"cell": {"a": 8.615, "b": 9.529, "c": 6.861, "beta": 97.36}, "sites": [["Fr", "2a", 0, 0, 0], ["Cr", "2b", 0, 0.4118, 0.5], ["P", "4c", 0.1998, 0.7617, 0.5735], ["S", "2b", 0, 0.8948, 0.5], ["S", "4c", 0.1374, 0.588, 0.7118], ["S", "4c", 0.1593, 0.3841, 0.2377], ["S", "4c", 0.1832, 0.2402, 0.6619]], "relaxed_in": "r²SCAN+rVV10", "starting_structure": "a guess, made by putting other elements into another crystal's structure, with its cell estimated from like compounds, by learned potentials and a fit to DFT's volumes"}, "values": {"filled_shells": {"Cr 3d": {"electrons_per_atom": 4.7, "centre_eV": -1.8, "lower_mark_eV": -4.9, "upper_mark_eV": -0.2}, "P 3p": {"electrons_per_atom": 2.8, "centre_eV": null, "lower_mark_eV": null, "upper_mark_eV": -3.8}, "S 3p": {"electrons_per_atom": 4.6, "centre_eV": -2.54, "lower_mark_eV": -6.2, "upper_mark_eV": -0.6}}, "shares_within_0.3_eV_of_the_valence_band_top_percent": {"S 3p": 64, "Cr 3d": 32, "P 3p": 1, "the rest": 3}, "shares_within_0.3_eV_of_the_conduction_band_bottom_percent": {"Cr 3d": 51, "S 3p": 34, "P 3p": 4, "the rest": 11}, "shares_of_the_highest_filled_state_percent": {"S 3p": 69, "Cr 3d": 27, "the rest": 4}, "shares_of_the_lowest_empty_state_percent": {"Cr 3d": 52, "S 3p": 32, "P 3p": 5, "the rest": 11}}, "ground_state": {"method": "r²SCAN+rVV10", "program": "our DFT code", "energy_above_hull_meV_per_atom": 0, "magnetic_order": "antiferromagnetic"}, "notes_on_the_results": {"notes": ["Part of P 3p lies far down, among the s bands, which pull its lower mark down to −13.2 eV, and can pull its centre too, which comes out at −7.77 eV, so neither is given as a value."]}, "run_times": {"this_property": ["Our DFT code, r²SCAN+rVV10 single point with density of states (22 atoms, 36 k-points, 336-point k-mesh for the density of states, spin-polarised): 2.8 min on 16 vCPUs (Intel Xeon)."]}}